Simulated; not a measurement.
{"material": "Pnma Ni₂Si(101) on P2₁/m ZrSe₃(001)", "family": "metals on semiconductors and insulators", "design": {"substrate": "ZrSe3", "film": "Ni2Si", "fit": 1}, "method": "One abrupt interface between two stoichiometric slabs in vacuum, at 0 K, with the film strained to the substrate. Indices are on the axes of each space group's standard setting. Each crystal was relaxed beforehand in r²SCAN+rVV10 in VASP. The learned potential PET-MAD ranked its faces and endings, and with D3 chose the arrangement, and but for magnetic metals and some other magnets set the film's thinning and inner displacements and each slab's far face, which DFT holds as they are. r²SCAN+rVV10 in our DFT code (PAW, 480 eV, dipole correction) relaxed up to 6 Å on each side of the interface, and the same atoms of each slab alone, for up to three pairs of endings. The values are those of the pair with the highest work of separation less the cost of its two cuts, which is the potential's less what the bare slabs gain in DFT. Band edges are those of the unstrained bulk crystals in HSE06, plus any spin–orbit shift from r²SCAN in VASP, lined up by the atoms' potentials in each slab's middle, and followed to the interface along any field there.", "check_against_measurements": {"summary": "The barriers were compared with published measurements on 249 pairs, whatever face was measured and with a pair's two barriers related by its measured gap, and were 0.45 eV off for electrons and 0.53 for holes (root mean square), with the largest misses on wide gaps. Their differences between two substrates under one metal beat predicting none, though for electrons only narrowly without the gaps of over 5 eV, but those between two metals on one substrate didn't: they were 0.44 eV off against 0.38, though 70% of those measured at 0.2 eV or more had the right sign. The works were compared with those of 62 pairs, mostly from liquid drops on ceramics or glass and then raised by 28% (the median by which the solid metals' calculated surface energies exceed their liquids' measured surface tensions), and were 0.76 J/m² too high on average, most of all on nitrides, SiC and diamond, and their differences were worse than predicting none (1.04 against 0.54 J/m²). The dipole is unchecked. Where two metals' barriers were calculated to differ by 0.65 eV or more, the measured difference was typically a third of that, so a ranking of metals is the calculation's, and may not hold in real contacts. The 25 electron barriers that were calculated at 0.6 eV or less, with 1.5 eV or more for holes, were 0.5 eV too low on average. About a fifth of the library was added after this comparison: most of its magnets, ordered alloys and semimetals, every crystal of over 24 atoms, and those with Pr, Nd or a noble gas. Eleven electron barriers with those metals, seven of them Cr's, were then 0.77 eV off, or 0.43 without Cr on BN, which was 2.2 eV too low. Three more were stopped unfinished.", "properties": {"electron barrier": {"bar": "missed, with an error in a change of substrate of 0.63 eV, against a bar of 0.40 and 1.31 for predicting no change", "least_change_taken_as_resolved": "0.65 eV"}, "hole barrier": {"bar": "missed, with an error in a change of substrate of 0.80 eV, against a bar of 0.40 and 1.71 for predicting no change", "least_change_taken_as_resolved": "0.8 eV"}}, "failed": {"a barrier's change between two metals on one substrate": "an error of 0.44 eV, against a bar of 0.40 and 0.38 for predicting no change", "work of separation": "an error in a change of 1.04 J/m², against a bar of 0.45 and 0.54 for predicting no change"}}, "known_limit": "Against measurements of liquid metals on crystals with a gap, this method's works of separation did worse than predicting no change. They are those of ideal, clean faces, and can be many times the measured ones, above all on diamond, SiC and nitrides.", "warnings": ["Nothing tests how far the two crystals would react in time, or whether this interface could be grown. Other faces, endings or oxygen contents can give very different values."], "caution": "Some of these results are doubtful; see the notes after them.", "substrate": {"formula": "ZrSe3", "space_group": "P2_1/m", "lattice_lengths_A": [5.418, 3.761, 9.544], "face": "(001)", "cells_in_the_ending": 1, "outer_planes_before_relaxing": "Se₂, Zr at 1.7 Å, Se at 2.6 Å", "on_the_relaxed_bare_face": "each element's outermost atom lies at a depth of 0.0 Å for Se and 1.6 Å for Zr", "hse06_gap_eV": 0.95, "r2scan_rvv10_gap_without_spin_orbit_coupling_eV": 0.56, "spin_orbit_coupling_included": true, "bare_ionisation_energy_eV": 5.7, "bare_electron_affinity_eV": 4.76}, "film": {"formula": "Ni2Si", "space_group": "Pnma", "lattice_lengths_A": [4.913, 3.698, 6.996], "face": "(101)", "cells_in_the_ending": 1, "outer_planes_before_relaxing": "NiSi, Ni₂ at 0.5 Å, NiSi at 1.0 Å, NiSi at 2.1 Å", "on_the_relaxed_bare_face": "each element's outermost atom lies at a depth of 0.0 Å for Ni and 0.2 Å for Si", "note": "The lattice lengths are the unstrained crystal's, and the bare levels the strained film's.", "bare_work_function_eV": 5.02}, "fit": "2 cells of Ni₂Si(101) on 3 of ZrSe₃(001), with [010] along [010], in 61.1 Å² and 144 atoms; the film is strained by +1.7% and −4.9% in the plane and +2.3% along its normal", "values": {"electron_barrier_eV": 0.14, "hole_barrier_eV": 0.8, "work_of_separation_J_per_m2": 1.18, "shortest_distance_across_A": 2.29, "interface_dipole_eV": 0.12}, "standard_errors": {"electron_barrier_eV": 0.2, "hole_barrier_eV": 0.2, "interface_dipole_eV": 0.2}, "definitions": {"electron_barrier_eV": "The substrate's conduction edge less the Fermi level.", "hole_barrier_eV": "The Fermi level less the substrate's valence edge.", "work_of_separation_J_per_m2": "The energy to part the interface into two relaxed slabs, with the film still strained.", "shortest_distance_across_A": "The shortest distance between an atom of the substrate and one of the film.", "interface_dipole_eV": "How far joining raises the film's levels against the substrate's, from where a common vacuum level puts them.", "standard_errors": "Rough allowances for tied endings, a field in a slab, charge in r²SCAN's bands or a semimetal's gap on the k-mesh. They aren't statistical, and leave out the method's own error."}, "search": ["the learned potential PET-MAD, with D3's dispersion, relaxed 48 placings of 3 pairs of endings, and has a work of separation of 1.39 J/m² for this one", "ZrSe₃ ends, before relaxing and in one cell of its face, in Se₂, Zr at 1.7 Å, Se at 2.6 Å", "Ni₂Si ends, before relaxing and in one cell of its face, in NiSi, Ni₂ at 0.5 Å, NiSi at 1.0 Å, NiSi at 2.1 Å"], "other_endings": ["in the same DFT with Ni₂Si ending in NiSi, Ni₂Si at 0.7 Å, Ni at 1.2 Å, NiSi at 2.2 Å, which ranks 0.23 J/m² behind: electron barrier 0.07 eV, hole barrier 0.87 eV, dipole +0.23 eV and work of separation 0.95 J/m², with a bare work function of 5.06 eV for Ni₂Si and Ni–Se nearest across (its joined cell's furthest atom, of Si, moved 0.36 Å; less sure, for charge in r²SCAN's own bands)", "in the same DFT with Ni₂Si ending in Ni₂Si, NiSi at 0.8 Å, NiSi at 1.8 Å, Ni₂Si at 2.4 Å, which ranks 0.36 J/m² behind: electron barrier 0.13 eV, hole barrier 0.82 eV, dipole +0.05 eV and work of separation 1.03 J/m², with a bare work function of 4.93 eV for Ni₂Si and Ni–Se nearest across (its joined cell's furthest atom, of Si, moved 0.38 Å; less sure, for charge in r²SCAN's own bands)"], "bonding": "shortest distance across 2.29 Å (Ni–Se, the film's atom first); contacts within 1.17 times their covalent radii and 0.7 Å of both atoms' shortest: Ni–Se 11.5 per nm² at 2.29–2.78 Å", "structure": {"cell_A": [[3.761, 0.0, 0.0], [0.0, 16.253, 0.0], [0.0, 0.0, 51.2]], "symbols": "Se Se Zr Se Se Zr Se Se Se Se Zr Se Se Zr Se Se Se Se Zr Se Se Zr Se Se Se Se Zr Se Se Zr Se Se Se Se Zr Se Se Zr Se Se Se Se Zr Se Se Zr Se Se Se Se Zr Se Se Zr Se Se Se Se Zr Se Se Zr Se Se Se Se Zr Se Se Zr Se Se Ni Si Ni Ni Ni Si Si Ni Ni Ni Si Ni Ni Si Ni Ni Ni Si Si Ni Ni Ni Si Ni Ni Si Ni Ni Ni Si Si Ni Ni Ni Si Ni Ni Si Ni Ni Ni Si Si Ni Ni Ni Si Ni Ni Si Ni Ni Ni Si Si Ni Ni Ni Si Ni Ni Si Ni Ni Ni Si Si Ni Ni Ni Si Ni", "substrate_atoms": 72, "positions_from_the_learned_potential_A": [[0.94, 5.23, 6.55], [0.93, 2.16, 6.57], [2.82, 0.98, 8.19], [2.82, 3.69, 9.18], [0.94, 0.98, 10.17], [0.94, 3.69, 11.16], [2.82, 2.49, 12.77], [2.82, 4.84, 12.82], [0.94, 1.06, 16.0], [0.94, 3.41, 16.06], [2.82, 2.21, 17.66], [2.82, 4.92, 18.64], [0.94, 2.21, 19.65], [0.94, 4.92, 20.63], [2.82, 3.72, 22.23], [2.82, 0.66, 22.29], [0.94, 2.29, 25.47], [0.94, 4.64, 25.52], [2.82, 3.45, 27.13], [2.82, 0.74, 28.16], [0.94, 3.44, 29.08], [0.94, 0.75, 30.14], [2.82, 4.67, 31.56], [2.82, 2.14, 31.65], [0.94, 10.65, 6.55], [0.93, 7.57, 6.57], [2.82, 6.4, 8.19], [2.82, 9.11, 9.18], [0.94, 6.4, 10.17], [0.94, 9.11, 11.16], [2.82, 7.91, 12.77], [2.82, 10.26, 12.82], [0.94, 6.47, 16.0], [0.94, 8.83, 16.06], [2.82, 7.63, 17.66], [2.82, 10.34, 18.64], [0.94, 7.63, 19.65], [0.94, 10.34, 20.63], [2.82, 9.14, 22.23], [2.82, 6.08, 22.29], [0.94, 7.71, 25.47], [0.94, 10.06, 25.52], [2.82, 8.86, 27.13], [2.82, 6.17, 28.18], [0.94, 8.86, 29.13], [0.94, 6.16, 30.16], [2.82, 10.32, 31.64], [2.82, 7.42, 31.86], [0.94, 16.07, 6.55], [0.93, 12.99, 6.57], [2.82, 11.81, 8.19], [2.82, 14.52, 9.18], [0.94, 11.81, 10.17], [0.94, 14.52, 11.16], [2.82, 13.33, 12.77], [2.82, 15.68, 12.82], [0.94, 11.89, 16.0], [0.94, 14.25, 16.06], [2.82, 13.05, 17.66], [2.82, 15.76, 18.64], [0.94, 13.04, 19.65], [0.94, 15.76, 20.63], [2.82, 14.56, 22.23], [2.82, 11.5, 22.29], [0.94, 13.13, 25.47], [0.94, 15.48, 25.52], [2.82, 14.28, 27.13], [2.82, 11.58, 28.1], [0.94, 14.29, 29.1], [0.94, 11.6, 30.06], [2.82, 15.67, 31.75], [2.82, 12.9, 31.6], [0.93, 7.79, 44.65], [2.81, 4.03, 44.49], [0.93, 2.84, 44.29], [2.81, 9.26, 44.28], [0.93, 5.31, 44.09], [2.81, 6.83, 43.96], [0.93, 9.22, 42.9], [2.81, 2.74, 42.49], [0.93, 6.98, 42.25], [2.81, 5.27, 42.27], [0.93, 4.0, 42.13], [2.81, 8.57, 41.69], [0.93, 2.1, 40.8], [2.81, 6.68, 40.48], [0.93, 5.42, 40.3], [2.81, 3.69, 40.26], [0.93, 7.91, 39.92], [2.81, 1.45, 39.63], [0.93, 3.67, 38.84], [2.81, 5.37, 38.52], [0.93, 1.46, 38.18], [2.81, 7.86, 38.15], [0.93, 6.58, 38.02], [2.81, 3.07, 37.62], [0.93, 4.71, 36.76], [2.81, 1.15, 36.3], [0.93, 8.0, 36.22], [2.81, 6.27, 36.18], [0.93, 2.44, 35.96], [2.81, 4.05, 35.47], [0.93, 6.25, 34.76], [2.81, 7.93, 34.31], [0.93, 4.03, 34.14], [2.82, 2.24, 34.06], [0.93, 9.21, 34.21], [2.81, 5.62, 33.62], [0.93, 15.92, 44.65], [2.81, 12.16, 44.49], [0.93, 10.97, 44.29], [2.81, 1.13, 44.28], [0.93, 13.44, 44.09], [2.81, 14.95, 43.96], [0.93, 1.1, 42.9], [2.81, 10.86, 42.49], [0.93, 15.1, 42.25], [2.81, 13.39, 42.27], [0.93, 12.12, 42.13], [2.81, 0.45, 41.69], [0.93, 10.22, 40.8], [2.81, 14.81, 40.48], [0.93, 13.54, 40.3], [2.81, 11.82, 40.26], [0.93, 16.03, 39.92], [2.81, 9.58, 39.63], [0.93, 11.8, 38.85], [2.81, 13.5, 38.52], [0.93, 9.58, 38.19], [2.81, 15.99, 38.14], [0.93, 14.71, 38.03], [2.81, 11.18, 37.66], [0.93, 12.84, 36.78], [2.81, 9.28, 36.32], [0.93, 16.12, 36.22], [2.81, 14.41, 36.18], [0.93, 10.56, 35.99], [2.81, 12.15, 35.55], [0.93, 14.39, 34.73], [2.82, 16.0, 34.19], [0.93, 12.11, 34.18], [2.81, 10.4, 34.05], [0.94, 1.04, 34.22], [2.81, 13.62, 33.76]], "relaxed_positions_A": [[0.94, 5.23, 6.55], [0.93, 2.16, 6.57], [2.82, 0.98, 8.19], [2.82, 3.69, 9.18], [0.94, 0.98, 10.17], [0.94, 3.69, 11.16], [2.82, 2.49, 12.77], [2.82, 4.84, 12.82], [0.94, 1.06, 16.0], [0.94, 3.41, 16.06], [2.82, 2.21, 17.66], [2.82, 4.92, 18.64], [0.94, 2.21, 19.65], [0.94, 4.92, 20.63], [2.82, 3.72, 22.23], [2.82, 0.66, 22.29], [0.94, 2.29, 25.47], [0.94, 4.64, 25.52], [2.82, 3.45, 27.13], [2.82, 0.75, 28.14], [0.94, 3.46, 29.09], [0.94, 0.76, 30.13], [2.82, 4.75, 31.56], [2.82, 2.16, 31.64], [0.94, 10.65, 6.55], [0.93, 7.57, 6.57], [2.82, 6.4, 8.19], [2.82, 9.11, 9.18], [0.94, 6.4, 10.17], [0.94, 9.11, 11.16], [2.82, 7.91, 12.77], [2.82, 10.26, 12.82], [0.94, 6.47, 16.0], [0.94, 8.83, 16.06], [2.82, 7.63, 17.66], [2.82, 10.34, 18.64], [0.94, 7.63, 19.65], [0.94, 10.34, 20.63], [2.82, 9.14, 22.23], [2.82, 6.08, 22.29], [0.94, 7.71, 25.47], [0.94, 10.06, 25.52], [2.82, 8.86, 27.13], [2.82, 6.17, 28.14], [0.94, 8.87, 29.12], [0.94, 6.19, 30.14], [2.82, 10.3, 31.63], [2.82, 7.47, 31.79], [0.94, 16.07, 6.55], [0.93, 12.99, 6.57], [2.82, 11.81, 8.19], [2.82, 14.52, 9.18], [0.94, 11.81, 10.17], [0.94, 14.52, 11.16], [2.82, 13.33, 12.77], [2.82, 15.68, 12.82], [0.94, 11.89, 16.0], [0.94, 14.25, 16.06], [2.82, 13.05, 17.66], [2.82, 15.76, 18.64], [0.94, 13.04, 19.65], [0.94, 15.76, 20.63], [2.82, 14.56, 22.23], [2.82, 11.5, 22.29], [0.94, 13.13, 25.47], [0.94, 15.48, 25.52], [2.82, 14.28, 27.13], [2.82, 11.58, 28.12], [0.94, 14.3, 29.1], [0.94, 11.61, 30.1], [2.82, 15.68, 31.71], [2.82, 12.97, 31.61], [0.93, 7.65, 44.72], [2.81, 3.89, 44.56], [0.93, 2.7, 44.36], [2.82, 9.11, 44.35], [0.93, 5.17, 44.16], [2.81, 6.68, 44.03], [0.93, 9.08, 42.97], [2.81, 2.59, 42.56], [0.94, 6.83, 42.32], [2.81, 5.12, 42.34], [0.93, 3.85, 42.19], [2.82, 8.43, 41.76], [0.93, 1.95, 40.87], [2.82, 6.54, 40.55], [0.93, 5.27, 40.37], [2.82, 3.55, 40.33], [0.93, 7.76, 39.99], [2.82, 1.31, 39.7], [0.93, 3.59, 38.89], [2.82, 5.3, 38.59], [0.93, 1.37, 38.24], [2.82, 7.78, 38.17], [0.93, 6.51, 38.0], [2.82, 2.97, 37.69], [0.94, 4.6, 36.82], [2.82, 1.06, 36.35], [0.94, 7.92, 36.2], [2.82, 6.17, 36.2], [0.93, 2.33, 36.0], [2.82, 3.95, 35.55], [0.94, 6.19, 34.75], [2.82, 7.85, 34.32], [0.94, 3.94, 34.19], [2.82, 2.2, 34.08], [0.94, 9.16, 34.17], [2.82, 5.48, 33.73], [0.93, 15.78, 44.72], [2.81, 12.02, 44.56], [0.93, 10.83, 44.36], [2.82, 0.99, 44.35], [0.93, 13.3, 44.16], [2.81, 14.81, 44.03], [0.93, 0.95, 42.97], [2.81, 10.72, 42.56], [0.94, 14.96, 42.32], [2.81, 13.25, 42.34], [0.93, 11.98, 42.19], [2.82, 0.31, 41.76], [0.93, 10.08, 40.87], [2.82, 14.67, 40.55], [0.93, 13.4, 40.37], [2.82, 11.68, 40.33], [0.93, 15.89, 39.99], [2.82, 9.44, 39.7], [0.93, 11.71, 38.9], [2.82, 13.43, 38.59], [0.94, 9.49, 38.25], [2.81, 15.91, 38.17], [0.93, 14.64, 38.0], [2.82, 11.08, 37.71], [0.94, 12.72, 36.84], [2.82, 9.19, 36.36], [0.93, 16.05, 36.19], [2.82, 14.3, 36.2], [0.94, 10.45, 36.02], [2.82, 12.04, 35.6], [0.94, 14.31, 34.73], [2.82, 15.94, 34.25], [0.94, 12.02, 34.19], [2.82, 10.35, 34.07], [0.94, 1.01, 34.19], [2.82, 13.5, 33.83]], "largest_force_eV_per_A": 0.04}, "notes_on_the_results": {"warnings": ["The Fermi level has reached r²SCAN's own conduction band, whose carriers hold it back, so the barriers are less sure. The edges are read just behind the relaxed atoms."]}, "run_times": ["structure search with the learned potential PET-MAD and D3 (144 atoms): 256 s on 16 vCPUs (AMD EPYC).", "r²SCAN+rVV10 potentials and edges of a bulk crystal in our DFT code (8 atoms): 10 s on 16 vCPUs (AMD EPYC).", "HSE06 band edges of a bulk crystal in our DFT code (8 atoms): 9 s on 16 vCPUs (AMD EPYC).", "r²SCAN+rVV10 relaxation of a slab in our DFT code, 7 runs (72 to 144 atoms): 93 to 1,562 s each on 16 vCPUs (AMD EPYC).", "r²SCAN+rVV10 single point of a slab in our DFT code, 7 runs (72 to 144 atoms): 71 to 1,033 s each on 16 vCPUs (AMD EPYC, Intel Xeon)."]}